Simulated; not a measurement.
{"series": "Adsorption of the methylaluminium chlorides on Si(100)-(2×1), with one NH₂ and one H on each dimer, and every NH₂ on the same side of the row", "what_changes": "the number of Cl", "about": "These values are gathered from the members' own records, and the series may have further members that aren't given here. A pair of members is compared in the methods that have both. The methods disagree on it if two put it in opposite orders, each by more than any stated margin, and it's otherwise too close to tell if one is within that margin. Signs are counted likewise. A percentage is null where the mean size is within the margin. Agreement between methods doesn't show that they're right.", "quantities": [{"quantity": "adsorption energy, in eV", "methods_and_checks": ["Plane-wave PAW DFT, with one adsorbate in a periodic slab's cell. A learned potential proposed the poses, r²SCAN+rVV10 relaxed the best, and the other functionals took its lowest structure, which they relaxed again on metals and left as it was elsewhere, so another form may be lower in them. Each value is for the lowest structure found in which the adsorbate stays whole, counted from the clean slab and the free adsorbate, and is negative for binding. A member that reacted in every start, or in effect in its lowest structure, is missing. Reactions weren't searched for and no barrier was calculated, so a member with no remark on a lower product may be only metastable too. Members can also differ in their cell, as each one's coverage shows, and unlike surfaces in their slab's thickness and in how fully they're ended."], "members": [{"member": "AlMe3", "note": "0.8 per nm²; Al bonded to the surface's N at 2.04 Å; counted from the monomer, though its vapour can be largely dimers; its class is unchecked against measurements", "r²SCAN+rVV10": -1.36, "rev-vdW-DF2": -1.22, "RPBE-D3": -1.19, "HSE06-D3": -1.42, "ωB97M-V": -1.38}, {"member": "AlMe2Cl", "note": "0.8 per nm²; Al bonded to the surface's N at 2.01 Å, hydrogen-bonded; counted from the monomer, though its vapour can be largely dimers; its class is unchecked against measurements", "r²SCAN+rVV10": -1.63, "rev-vdW-DF2": -1.51, "RPBE-D3": -1.45, "HSE06-D3": -1.71, "ωB97M-V": -1.66}, {"member": "AlCl3", "note": "0.8 per nm²; Al bonded to the surface's N at 1.95 Å, hydrogen-bonded; counted from the monomer, though its vapour can be largely dimers; its class is unchecked against measurements", "r²SCAN+rVV10": -2.11, "rev-vdW-DF2": -1.97, "RPBE-D3": -1.93, "HSE06-D3": -2.24, "ωB97M-V": -2.15}], "agreement": {"margin": 0.05, "all methods": {"on_each_member's_sign": {"agree": 3, "disagree": 0}, "on_each_pair's_order": {"agree": 3, "disagree": 0}}, "rev-vdW-DF2 against r²SCAN+rVV10": {"on_each_member's_sign": {"agree": 3, "disagree": 0}, "on_each_pair's_order": {"agree": 3, "disagree": 0}, "mean_difference": 0.133, "mean_absolute_difference_as_percent_of_the_mean_size": 7.8, "mean_absolute_difference_in_changes_between_members_as_percent_of_their_mean_size": 2.7}, "RPBE-D3 against r²SCAN+rVV10": {"on_each_member's_sign": {"agree": 3, "disagree": 0}, "on_each_pair's_order": {"agree": 3, "disagree": 0}, "mean_difference": 0.177, "mean_absolute_difference_as_percent_of_the_mean_size": 10.4, "mean_absolute_difference_in_changes_between_members_as_percent_of_their_mean_size": 1.3}, "HSE06-D3 against r²SCAN+rVV10": {"on_each_member's_sign": {"agree": 3, "disagree": 0}, "on_each_pair's_order": {"agree": 3, "disagree": 0}, "mean_difference": -0.09, "mean_absolute_difference_as_percent_of_the_mean_size": 5.3, "mean_absolute_difference_in_changes_between_members_as_percent_of_their_mean_size": 9.3}, "ωB97M-V against r²SCAN+rVV10": {"on_each_member's_sign": {"agree": 3, "disagree": 0}, "on_each_pair's_order": {"agree": 3, "disagree": 0}, "mean_difference": -0.03, "mean_absolute_difference_as_percent_of_the_mean_size": 1.8, "mean_absolute_difference_in_changes_between_members_as_percent_of_their_mean_size": 2.7}}}]}